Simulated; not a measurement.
{"reaction": "ReF6 + SiH2Cl2 → ReHF5 + SiHCl2F", "what": "Exchange of ligands in the gas: F on Re changes places with H on the Si of SiH2Cl2.", "about": "One reaction of two uncharged molecules in the gas. The first is a precursor for atomic layer or chemical vapour deposition, a fragment of one or the product of its earlier exchanges, and the other a co-reactant, etchant, by-product or radical that it may meet. Such reactions run where doses overlap, and are only analogues of those on a surface. The reaction was listed by rule, so the same pair may react faster in another way, and its molecules may never have been made. Each is taken as a monomer, though some, such as BH3 and many of Al's, dimerise. Formulas show which atoms are joined, and no multiple bonds.", "method": {"program": "PySCF 2.15.1, in Gaussian basis sets with density fitting. Elements beyond Kr have scalar-relativistic core potentials, and lighter ones no relativity.", "search": "The learned potential OrbMol-v2 searched each molecule's shapes, conformers and spins. It sought the path from random guesses with the bonds half made, and by drawing the free molecules together, and followed each saddle down on both sides. Isomers of one complex are taken to interconvert freely.", "structures": "The lowest few forms of each molecule and the lowest path's saddles were relaxed in ωB97X-D3(BJ), in def2-TZVP with def2-SVP on C and H. So were that path's intermediates, and the reactants' complex and the deepest one where the potential binds them by over 34 kJ/mol, in one whole spin. That functional also gave the harmonic vibrations (by finite differences), the dipoles, the Mayer bond orders and the Hirshfeld charges, whose free atoms are spherical, spin-restricted Hartree–Fock ones.", "energies": "Single points on those structures in def2-TZVPD, with no counterpoise correction. ωB97M-V is the main method, and each molecule has the spin that is lowest in it. Open shells are unrestricted, and so is a singlet saddle, pair's complex or molecule with a partly filled d shell, where ωB97X-D3(BJ) finds that lower. Those states were tested for stability only in that functional, from which the others start. The d⁰ molecules of Cr, Ru and Os were tested too, unless a doubt says otherwise, but are taken as open shells only where all four functionals prefer that by 8 kJ/mol or more, since exact exchange favours it. Other singlet molecules are restricted and untested. r²SCAN has no exact exchange, and usually puts barriers too low. Spin–orbit coupling is left out, but for the levels of free O, OH and halogen atoms, which are from separate first-order PBE0 runs in our DFT code.", "CCSD(T)": "On restricted Hartree–Fock orbitals with a frozen core, in def2-TZVPP, plus MP2's change on going to def2-QZVPP. It isn't extrapolated to a complete basis. Transition metals' outer s and p shells, and the d shells of Ga to Br and In to I, are correlated in these valence bases with no counterpoise correction, which overbinds their saddles and complexes (by up to 26 kJ/mol, or 39%, in a few tests in MP2).", "thermal_terms": "Ideal gases at 1 bar, of rigid rotors with unscaled harmonic vibrations, each in one conformer. The entropy of modes under about 100 cm⁻¹ is damped by Grimme's formula. All the methods share these terms.", "rates": "Transition-state theory from the free reactants over each saddle, with Eckart's tunnelling. That is in series with their meeting, as hard spheres 5 Å across, and with the products' parting, by detailed balance with such a meeting (or for a single product, with its falling apart at kT/h). They're forward rates, in the limit of high pressure, with any complex in a steady state. An error of 10 kJ/mol changes one eightfold at 300 °C. The shared entropies' error can be tenfold too, and isn't in the spread."}, "known_errors": ["Against measurements on small molecules, ωB97M-V missed three of our five marks. Its reaction enthalpies are off by 7 kJ/mol on average (8%) in 27 cases with no transition metal, which passed, and by 20 (24%) in 14 with one, which missed. Its 16 rates of abstraction are off threefold on average, which passed. Its 12 other rates are off twentyfold, and their changes between like cases by 106%, which missed. The worst are its only two of transition metals: Ti(NMe2)4 with NH3 is ten million times too slow, for no known reason, and Fe(CO)4 with H2, which changes spin, 20,000 times too fast. Its 20 activation energies are off by 7 kJ/mol (42%), which missed. In that order CCSD(T), which lacks that Ti case, is off by 6%, 16%, elevenfold, eightfold and 21%. Four more cases have no calculated rate. Nearly all the rates are of silanes and germanes, and none is of Mo, W, Ru, Rh or Ir, nor of an exchange between centres, a silylation, an addition to an oxo or a transfer of O.", "In 47 random cases with a rate, most of them small, a separate search from other random starts gave one over ten times higher in 1 (2%), by 300,000 times, and over ten times lower in 2.", "DFT refines only the potential's lowest saddle for a stage, unless that fails. "], "molecules": {"ReF6": {"spin": "doublet", "reacting_bonds": ["Re–F 1.82 Å, order 1.07"], "charges_e": ["Re +0.92"], "dipole_D": 0.0, "symmetry_number": 24}, "SiH2Cl2": {"spin": "singlet", "reacting_bonds": ["Si–H 1.47 Å, order 0.94"], "charges_e": ["Si +0.35"], "dipole_D": 1.23, "symmetry_number": 2}, "ReHF5": {"spin": "doublet", "reacting_bonds": ["Re–H 1.64 Å, order 0.95"], "charges_e": ["Re +0.83"], "dipole_D": 1.38, "symmetry_number": 1}, "SiHCl2F": {"spin": "singlet", "reacting_bonds": ["Si–F 1.59 Å, order 1.15"], "charges_e": ["Si +0.43"], "dipole_D": 1.05, "symmetry_number": 1}}, "reaction_enthalpy_at_298_K_kJ_mol": {"ωB97M-V": -62.2, "PW6B95-D3(BJ)": -57.0, "PBE0-D3(BJ)": -53.0, "r²SCAN-D4": -42.4, "CCSD(T)": -71.8, "range": "29.4 kJ/mol, 51% of their mean size", "signs": "agree"}, "of_which_zero_point_kJ_mol": 3.6, "reaction_entropy_at_298_K_J_mol_K": 26.9, "ωB97M-V_reaction_free_energy_at_1_bar_kJ_mol": {"100 °C": -72.3, "200 °C": -75.1, "300 °C": -77.8, "400 °C": -80.5}, "paths": [{"whole_spin": "doublet", "tries": 192, "path": "The lowest found. A lower one may exist.", "stages": [{"saddle_between": "the reactants' complex and the products' complex, by descents in DFT", "imaginary_mode_cm-1": "118i", "enthalpy_over_the_free_reactants_at_298_K_kJ_mol": {"ωB97M-V": 78.8, "PW6B95-D3(BJ)": 69.8, "PBE0-D3(BJ)": 74.4, "r²SCAN-D4": 70.3, "range": "9.0 kJ/mol, 12% of their mean size", "signs": "agree"}, "of_which_zero_point_kJ_mol": 8.4, "entropy_at_298_K_J_mol_K": -165.9, "parting": ["Re–F 1.95 Å, order 0.73", "Si–H 1.54 Å, order 0.58"], "forming": ["Re–H 1.86 Å, order 0.36", "Si–F 2.21 Å, order 0.24"], "other_bonds_between_the_two": ["Re–Si 3.07 Å, order 0.17"], "charge_on_the_first_reactants_atoms_e": -0.13, "spin_on_them": 1.0, "structure_Å": "Re 0.00 0.00 0.00; F -0.17 1.67 -0.79; F -0.46 1.06 1.42; F -1.77 -0.42 -0.30; F 0.38 -0.32 -1.78; F -0.04 -1.17 1.55; F 1.80 0.25 0.33; Cl 1.58 -4.01 -1.03; Si 0.74 -2.94 0.48; H 0.39 -1.76 -0.46; H 1.78 -2.70 1.48; Cl -0.95 -3.87 1.04"}]}], "rates": {"°C": [100, 200, 300, 400], "log10_rate_constant_cm3_per_molecule_and_s": {"ωB97M-V": [-26.2, -23.8, -22.2, -21.0], "PW6B95-D3(BJ)": [-24.9, -22.8, -21.3, -20.3], "PBE0-D3(BJ)": [-25.6, -23.3, -21.8, -20.7], "r²SCAN-D4": [-25.0, -22.8, -21.4, -20.4], "range": [1.3, 1.0, 0.9, 0.7]}, "ωB97M-V_log10_chance_per_collision": [-16.6, -14.2, -12.7, -11.6], "ωB97M-V_limited_at_300_°C_by": "a saddle", "ωB97M-V_tunnelling_factor_at_the_highest_saddle": [1.0, 1.0, 1.0, 1.0]}, "doubts": ["An open 5d shell has strong spin–orbit coupling, which is left out, and can move these energies by tens of kJ/mol."], "run_times": ["search over shapes, conformers and spins, with the learned potential OrbMol-v2, 4 runs (5 to 7 atoms): 12 to 22 s each on 4 vCPUs (AMD EPYC, Intel Xeon).", "ωB97X-D3(BJ) relaxations and vibrations, and single points in four functionals, in PySCF, 2 runs (7 atoms): 1,032 to 1,198 s each on 16 vCPUs (AMD EPYC).", "ωB97X-D3(BJ) relaxations and vibrations, and single points in four functionals, in PySCF, 2 runs (5 atoms): 66 to 121 s each on 4 vCPUs (AMD EPYC, Intel Xeon).", "search for a reaction's path, with the learned potential OrbMol-v2, 2 runs (12 atoms): 255 to 527 s each on 16 vCPUs (AMD EPYC).", "ωB97X-D3(BJ) saddle search and vibrations, and single points in four functionals, in PySCF (12 atoms): 6,716 s on 16 vCPUs (Intel Xeon).", "CCSD(T) in a triple-zeta basis, and MP2 in that and a quadruple-zeta one, in PySCF, 2 runs (7 atoms): 3,653 to 3,675 s each on 16 vCPUs (AMD EPYC).", "CCSD(T) in a triple-zeta basis, and MP2 in that and a quadruple-zeta one, in PySCF, 2 runs (5 atoms): 63 to 154 s each on 4 vCPUs (AMD EPYC)."]}